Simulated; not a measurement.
{"property": "local vibrational modes of a defect", "host": "3C-SiC", "formula": "SiC", "defect": "Al on a site of Si paired with B on a site of Si", "symbol": "Al_Si–B_Si", "charge": "-1", "space_group_of_the_host": "F-43m", "series": ["Local modes of B on a site of Si paired with another defect, in 3C-SiC", "Local modes of Al_Si–B_Si in 3C-SiC, by charge", "Local modes of Al_Si–B_Si(-1) across hosts"], "method": "Every value is calculated by DFT, and not measured, in the plane-wave PAW program VASP 6.6.1, and is in the meta-GGA r²SCAN unless it's under another method's name. The cell has 90 sites, on the lattice of r²SCAN in our DFT code, with one mean-value k-point, a cutoff of 500 eV and the PAW files Al, B_GW, C_GW_new and Si. Its charge has a uniform background, and its forces no correction for that. Each run began with a rough one in PBEsol, from neutral atoms, whose mismatch in charge can set off a BRMIX warning there. The form and spin that it starts from were the lowest at this charge in HSE06, in a search of many sites, shapes and spins in our DFT code, on an earlier build, in which this charge is stable for some Fermi levels. That leaves out states whose carrier spreads into the host's bands. Such a search misses a lower form in about 4% of cases. r²SCAN relaxed that start, and moved the light atom (B#1) by ±0.02 Å along three axes. The other force constants began as the perfect supercell's in r²SCAN, with guessed springs for new bonds. Those that a local mode needs were then calculated, by further moves along it, until at least 95% of it lay along calculated moves. That analysis is by our own code. To compare methods, the screened hybrid HSE06 and the GGAs PBEsol and RPBE were each set to relax the defect in that cell, and to move it there along the highest of those modes, up to three (only the highest of a degenerate set), allowing for a small change in their shape. All keep that one lattice. Each method's own would change its values. There is no dispersion term, spin–orbit coupling, temperature or zero-point expansion of the lattice.", "lab_check": "For modes of heavier atoms, r²SCAN passed a check against 45 measured lines in semiconductors, with none in an oxide. It found no mode for one. Its harmonic values of the rest were 2.0% off on average and 9% at worst, and its changes between defects in one host were 8% off, with the right sign in 269 of the 270 that were over 3%. HSE06 was about 2% off, and PBEsol and RPBE 3 to 4% too low. Over both H and heavier atoms, 45 isotope shifts were 4.6% off. Most of the measured lines were read in abstracts, reviews and tables, and no mode in a gap of the host's bands was among them.", "known_error": "In 95 defects in oxides, nitrides and other crystals with wide gaps, a cell of about twice this size changed local modes by 0.5% on average and 2.6% at most, but for one that relaxed otherwise. A 2×2×2 k-mesh changed those of about 120 defects by 0.2% on average and 3% at most. Harder PAW files at 950 eV changed 115 defects' modes by 0.5% on average and 7% at most. Moving every atom changed three defects' by at most 0.2%. A mode near a band's edge can count as local in one cell and not in another, and one can be missed if it's weakly localised, above all in a gap, or if it lies mostly on a displaced neighbour. Under 1,000 cm⁻¹ HSE06's values, which come from its forces, are now and then rough. ", "definitions": "A local mode here lies outside the perfect crystal's phonon bands (over 1% above their top, or in a gap and 2.5% clear of them), and has at least 30% of its kinetic energy on the light atoms and their neighbours. The defect's other atoms may have modes of their own, which are given apart, and only where they were calculated and lie over 2% above the bands. The point group is that of the atoms within about 3 Å of the defect, to 0.05 Å. Modes that it makes degenerate are given as one, at their mean, since the cell's shape and its k-points can split them, and can lower the point group too. Wavenumbers are harmonic unless they're called anharmonic, and are for each element's commonest isotope. Whether a mode shows in infrared absorption or Raman scattering isn't calculated. A light atom's force constants and own wavenumbers are with every other atom held, along its three principal axes, and aren't lines of a spectrum. Its quartiles are those of the wavenumbers among which its kinetic energy along that axis is shared once all atoms move. Inside the host's bands these are rough, since they rest mostly on the perfect crystal's force constants, and are no sharp lines. A small v is a vacancy.", "structure_in_r²SCAN": {"shape": "One B lies on a 4-fold site of Si, with 4 C at 1.68 to 1.92 Å. One Al lies on a 4-fold site of Si, with 4 C at 1.96 to 2.07 Å. Those two atoms are 2.99 Å apart.", "point_group": "Cs", "atoms_Å": {"B#1": "0.000 0.000 0.000", "C#2": "0.873 -0.869 -1.148", "C#3": "-1.062 -0.972 0.959", "C#4": "0.975 1.068 0.958", "C#5": "-1.100 1.103 -1.129", "Al#6": "2.112 -2.114 -0.048"}, "largest_force_left_eV/Å": 0.005}, "electrons_in_r²SCAN": {"net_spin_μB": 1, "moments_in_the_atoms'_spheres_μB": {"C#2": 0.2, "C#5": 0.14}, "least_gap_within_one_spin_at_the_k_point_eV": 0.52, "energies_of_other_net_spins_above_it_unrelaxed_eV": {"3 μB": 2.69}}, "top_of_the_host's_phonon_bands_in_r²SCAN": "965 cm⁻¹, from the force constants of a perfect cell of 216 sites. Those lack the long-range field of the longest longitudinal optical waves, which may lie higher, or in a gap. Without that field a gap among the optical bands can also close, and a mode in it then isn't listed.", "local_modes": [{"r²SCAN_wavenumber_cm⁻¹": 701, "degeneracy": 1, "lies": "in the gap between the host's phonon bands, from 644 to 743 cm⁻¹", "motion": "It mainly stretches C#3–B#1.", "shares_of_its_kinetic_energy": {"C#3": 0.51, "B#1": 0.15, "C#2": 0.05, "C#4": 0.03}, "moves_for_a_longest_of_1": {"B#1": "0.38 0.16 -0.39", "C#2": "0.12 0.04 0.30", "C#3": "-0.41 -0.65 0.64", "C#4": "0.15 0.16 -0.01", "C#5": "-0.08 0.10 0.02"}, "changes_of_bonds_with_those_moves": {"B#1–C#2": -0.54, "B#1–C#3": 1.51}, "isotopes_in_r²SCAN": [{"change": "¹⁰B in place of ¹¹B at B#1", "wavenumber_cm⁻¹": 707, "shift_cm⁻¹": 6.0}, {"change": "¹³C in place of ¹²C at C#3", "wavenumber_cm⁻¹": 685, "shift_cm⁻¹": -15.9}], "by_method_cm⁻¹": {"r²SCAN": 701, "HSE06": 720, "PBEsol": 704, "RPBE": 708}, "methods'_range_as_%_of_their_mean": 2.7}, {"r²SCAN_wavenumber_cm⁻¹": 693, "degeneracy": 1, "lies": "in the gap between the host's phonon bands, from 644 to 743 cm⁻¹", "motion": "It mainly stretches C#4–B#1.", "shares_of_its_kinetic_energy": {"C#4": 0.53, "B#1": 0.18, "C#2": 0.04, "C#3": 0.03}, "moves_for_a_longest_of_1": {"B#1": "-0.31 -0.45 -0.25", "C#2": "0.00 -0.07 0.25", "C#3": "0.02 0.11 -0.23", "C#4": "0.61 0.41 0.68", "C#5": "-0.07 0.07 0.02"}, "changes_of_bonds_with_those_moves": {"B#1–C#2": -0.37, "B#1–C#3": -0.51, "B#1–C#4": 1.56}, "isotopes_in_r²SCAN": [{"change": "¹⁰B in place of ¹¹B at B#1", "wavenumber_cm⁻¹": 700, "shift_cm⁻¹": 6.3}, {"change": "¹³C in place of ¹²C at C#4", "wavenumber_cm⁻¹": 678, "shift_cm⁻¹": -15.0}], "by_method_cm⁻¹": {"r²SCAN": 693, "HSE06": 715, "PBEsol": 681, "RPBE": 689}, "methods'_range_as_%_of_their_mean": 4.8}], "light_atoms_in_r²SCAN": [{"atom": "B#1", "neighbours_Å": {"C#2": 1.684, "C#3": 1.73, "C#4": 1.735, "C#5": 1.923}, "principal_axes": [{"axis": "0.78 0.36 -0.50", "force_constant_eV/Å²": 16.5, "own_wavenumber_cm⁻¹": 639, "quartiles_cm⁻¹": [520, 620, 700]}, {"axis": "-0.11 -0.72 -0.69", "force_constant_eV/Å²": 15.7, "own_wavenumber_cm⁻¹": 622, "quartiles_cm⁻¹": [520, 610, 690]}, {"axis": "0.61 -0.60 0.52", "force_constant_eV/Å²": 6.95, "own_wavenumber_cm⁻¹": 414, "quartiles_cm⁻¹": [240, 360, 450]}]}], "bonds_by_method_Å": {"mean from B#1 to C#2, C#3 and C#4": {"r²SCAN": 1.716, "HSE06": 1.718, "PBEsol": 1.717, "RPBE": 1.718}}, "host_crystal": {"primitive_cell_Å": ["2.1783 -2.1783 0.0000", "-2.1783 0.0000 -2.1783", "2.1783 2.1783 0.0000"], "supercell_matrices": {"90 sites": [[1, 2, 4], [-1, 3, 1], [-4, -3, -2]]}}, "run_times": ["r²SCAN relaxation, force constants and local modes, in VASP, in the small cell (90 atoms): 3,093 s on 16 vCPUs (AMD EPYC).", "HSE06 relaxation and displacements, in VASP, in the small cell (90 atoms): 1,938 s on 32 vCPUs (AMD EPYC).", "PBEsol relaxation and displacements, in VASP, in the small cell (90 atoms): 456 s on 16 vCPUs (AMD EPYC).", "RPBE relaxation and displacements, in VASP, in the small cell (90 atoms): 388 s on 16 vCPUs (AMD EPYC).", "r²SCAN single point at another spin, in VASP, in the small cell (90 atoms): 107 s on 16 vCPUs (AMD EPYC)."]}